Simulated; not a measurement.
{"subject": "Diffusion of the Rh interstitial along the Σ5 (310)[001] symmetric tilt boundary of RhAl (CsCl type)", "series": ["Interstitials diffusing along the Σ5 (310)[001] symmetric tilt boundary of RhAl (CsCl type), in which the moving element changes", "Diffusion of the Rh interstitial along grain boundaries of RhAl (CsCl type), in which the boundary changes"], "method": "Plane-wave PAW r²SCAN, at a cutoff of 450 eV, with no spin–orbit coupling, zero-point energy, tunnelling or entropy. The periodic cell has 156 sites and one defect, 8.9 Å from its images. Its size is fixed, as are the atoms at its second boundary, 12.7 Å away. The perfect crystal's cell has 128 sites, and meshes that are about as dense. The perfect crystal's lowest form was also relaxed in r²SCAN in a cell of 432 sites. That changes its lowest energy by -0.29 eV in r²SCAN, and the segregation energies count from there. PBEsol and RPBE take r²SCAN's change. The perfect crystal's barriers are still the smaller cell's. A learned potential proposed the defect's forms and the hops between them, some of several atoms at once, within about 4.5 Å of the boundary. An optimiser of ours then relaxed on r²SCAN's forces the forms that might be lowest, and the forms and saddles of the lowest routes, aiming at 0.03 eV/Å, on 5 k-points and with a Gaussian smearing of 0.25 eV. Those runs had no spin. Each relaxed hop was traced from end to end, in steps that move no atom by more than about 1 Å, so a short one may have no points but its ends and its top. No frequencies were calculated. Each energy is a single point on 27 k-points, with a search for lower electronic states, extrapolated from a smearing of 0.15 eV. There the program solves a few k-points and interpolates to the rest, and the search's trials take a coarser mesh. The other methods are such single points on r²SCAN's deciding structures, on 27 k-points, scaled to their own volume of RhAl: PBEsol (360 eV, lengths × 0.9977) and RPBE (360 eV, lengths × 1.0142). Lengths, charges and moments are r²SCAN's. A route is a chain of hops that carries the defect on without end, at least partly along the named direction, and its migration barrier is its highest point over that defect's lowest form. Forms with Rh on the other element's site, beside an extra atom of that, were sought too, and a barrier counts from one if it's lowest. Hops to them weren't sought systematically, though any that turned up count, and that atom wasn't followed away. The clean boundary has the crystal's composition, and a strongly bound defect may mean that a real one doesn't. Each migration barrier counts from the lowest state in its own cell, so where the boundary binds the mover it can have a higher one than the crystal and still carry more.", "known_errors": "In random cases without a gap, a second search, twice as hard and on another potential, changed the easiest direction's value by 0.03 eV on average (2% of the mean value), and by over 0.1 eV in 4 of 32, and the other direction's by 0.02 eV on average (1% of the mean value), and by over 0.1 eV in 3 of 32. In tests, mostly of metals' grain boundaries, a new search in a cell of about twice the area changed the easiest direction's value by 0.15 eV on average (8% of the mean value), and by over 0.1 eV in 7 of 12, and the other direction's by 0.13 eV on average (6% of the mean value), and by over 0.1 eV in 3 of 11. One ordered boundary or interface at 0 K isn't a real one, which is more disordered and has many routes. ", "lab_check": "Too few measurements could be compared to pass or fail our migration barriers in conducting compounds. The mean error of r²SCAN was 1.56 eV for 3 loosely measured activation energies of guests in films of TiN (205% of their size, with all of ours too high). Such measurements disagree widely, and a film may have open gaps between its grains.", "clean_boundary": {"method": "r²SCAN", "crystal": "CsCl type", "sigma": 5, "disorientation_deg": 36.87, "energy_J_m2": 1.503, "excess_volume_A": 0.47, "work_of_separation_J_m2": 3.5, "roomiest_hole_radius_A": 2.24, "roomiest_hole_radius_in_the_bulk_A": 1.67, "repeat_in_coincidence_cells": 1, "found_by": "A search of 1,000 trials on interatomic potentials, ranked by the learned PET-MAD, varied the grains' slide, the boundary's number of atoms and its repeat, at the crystal's composition. r²SCAN relaxed the lowest candidates, and this is the lowest of those that ended soundly, or the simplest that ties with it."}, "doubts": ["Some of these results are doubtful; see the notes after them."], "in_the_perfect_crystal": [{"defect": "the Rh interstitial", "searched": {"PET-MAD": {"starts": 55, "forms": 1, "paths": 80}, "r²SCAN": {"forms": 1, "paths": 2, "further_tops_looked_at": 3}}, "forms": [{"form": "A", "atoms_between_sites": ["Rh", "Rh"], "Rh_atom_farthest_off_a_site": {"neighbours_A": {"Al": [2.21, 2.21], "Rh": [2.22]}, "next_atom_beyond_those_A": 2.51, "Voronoi_volume_A3": 12.0, "from_the_nearest_Rh_site_A": 1.11, "Bader_charge_e": -1.7}, "host_atoms_well_off_their_sites": 2, "over_the_lowest_form_eV": {"r²SCAN": 0.0}}], "main_hops": [{"hop": 1, "between_forms": ["A", "A"], "atoms_that_move_A": [["Rh", 1.4], ["Rh", 0.96], ["Rh", 0.96]], "Rh_at_the_top": {"neighbours_A": {"Al": [2.16, 2.16, 2.7, 2.71], "Rh": [2.28, 2.29, 2.74, 2.74]}, "next_atom_beyond_those_A": 3.35, "Voronoi_volume_A3": 12.3, "Bader_charge_e": -1.46}}], "lowest_route_in_any_direction": {"hops_in_a_repeat": 2, "repeat_A": 4.21, "highest_hop": 1}}], "at_the_boundary": [{"defect": "the Rh interstitial", "searched": {"PET-MAD": {"starts": 244, "forms": 10, "paths": 102}, "r²SCAN": {"forms": 6, "paths": 4, "further_tops_looked_at": 4}}, "forms": [{"form": "A", "atoms_between_sites": ["Rh"], "Rh_atom_farthest_off_a_site": {"height_A": 0.0, "neighbours_A": {"Al": [2.36, 2.36, 2.36, 2.36, 2.51, 2.51], "Rh": [2.53, 2.53, 2.89]}, "next_atom_beyond_those_A": 3.66, "Voronoi_volume_A3": 11.9, "from_the_nearest_Rh_site_A": 2.26}, "host_atoms_well_off_their_sites": 1, "over_the_lowest_form_eV": {"r²SCAN": 0.0}}, {"form": "B", "antisites": ["Rh on Al"], "atoms_between_sites": ["Al"], "Rh_atom_farthest_off_a_site": {"height_A": 2.05, "neighbours_A": {"Al": [2.24, 2.57, 2.87, 2.87], "Rh": [2.62, 2.62, 2.74, 2.74, 2.8, 2.8, 2.92, 2.92]}, "next_atom_beyond_those_A": 3.05, "Voronoi_volume_A3": 13.8, "from_the_nearest_Rh_site_A": 2.48}, "host_atoms_well_off_their_sites": 2, "over_the_lowest_form_eV": {"r²SCAN": 1.12}}, {"form": "C", "atoms_between_sites": ["Rh"], "Rh_atom_farthest_off_a_site": {"height_A": 0.0, "neighbours_A": {"Al": [2.33, 2.33], "Rh": [2.52, 2.52, 2.53, 2.53, 2.58, 2.59]}, "next_atom_beyond_those_A": 3.18, "Voronoi_volume_A3": 13.1, "from_the_nearest_Rh_site_A": 2.23}, "host_atoms_well_off_their_sites": 1, "over_the_lowest_form_eV": {"r²SCAN": 2.15}}, {"form": "D", "antisites": ["Rh on Al"], "atoms_between_sites": ["Al"], "Rh_atom_farthest_off_a_site": {"height_A": 3.14, "neighbours_A": {"Rh": [2.56, 2.56, 2.62, 2.62, 2.65, 2.65, 2.69, 2.69], "Al": [2.76, 2.91, 2.95, 2.98, 2.98, 3.26]}, "next_atom_beyond_those_A": 3.76, "Voronoi_volume_A3": 13.7, "from_the_nearest_Rh_site_A": 2.5}, "host_atoms_well_off_their_sites": 2, "over_the_lowest_form_eV": {"r²SCAN": 2.58}}, {"form": "E", "antisites": ["Rh on Al"], "atoms_between_sites": ["Al"], "Rh_atom_farthest_off_a_site": {"height_A": 0.0, "neighbours_A": {"Al": [2.3, 2.64, 2.93, 2.93], "Rh": [2.67, 2.67, 2.74, 2.74, 2.97, 2.97, 2.98, 2.98]}, "next_atom_beyond_those_A": 3.29, "Voronoi_volume_A3": 15.3, "from_the_nearest_Rh_site_A": 2.53}, "host_atoms_well_off_their_sites": 2, "over_the_lowest_form_eV": {"r²SCAN": 2.74}}, {"form": "F", "atoms_between_sites": ["Al", "Al", "Rh"], "Rh_atom_farthest_off_a_site": {"height_A": 1.85, "neighbours_A": {"Al": [2.29, 2.34, 2.62, 2.7], "Rh": [2.38, 2.59, 2.61, 2.65]}, "next_atom_beyond_those_A": 3.41, "Voronoi_volume_A3": 14.7, "from_the_nearest_Rh_site_A": 2.0}, "host_atoms_well_off_their_sites": 3, "over_the_lowest_form_eV": {"r²SCAN": 2.96}}], "main_hops": [{"hop": 1, "between_forms": ["A", "A"], "atoms_that_move_A": [["Rh", 2.98]], "Rh_at_the_top": {"height_A": 0.0, "neighbours_A": {"Al": [2.22, 2.26, 2.26]}, "next_atom_beyond_those_A": 2.7, "Voronoi_volume_A3": 14.0}, "top_over_its_two_ends_eV": {"r²SCAN": [1.99, 1.99]}, "top_over_the_lowest_form_eV": {"r²SCAN": 1.99}}, {"hop": 2, "between_forms": ["A", "E"], "atoms_that_move_A": [["Al", 2.3], ["Rh", 2.04]], "Al_at_the_top": {"height_A": 0.0, "neighbours_A": {"Rh": [2.23, 2.31, 2.31], "Al": [2.4, 2.68, 2.68, 2.75, 2.75]}, "next_atom_beyond_those_A": 3.12, "Voronoi_volume_A3": 13.2}, "top_over_its_two_ends_eV": {"r²SCAN": [3.2, 0.46]}, "top_over_the_lowest_form_eV": {"r²SCAN": 3.2}}, {"hop": 3, "between_forms": ["A", "E"], "atoms_that_move_A": [["Rh", 3.14], ["Rh", 2.75], ["Rh", 2.72], ["Al", 2.3]], "Rh_at_the_top": {"height_A": 0.96, "neighbours_A": {"Al": [2.27, 2.44, 2.78], "Rh": [2.4, 2.59, 2.66, 2.73]}, "next_atom_beyond_those_A": 3.08, "Voronoi_volume_A3": 14.8}, "top_over_its_two_ends_eV": {"r²SCAN": [4.18, 1.44]}, "top_over_the_lowest_form_eV": {"r²SCAN": 4.18}}], "lowest_route_along_[001]": {"hops_in_a_repeat": 1, "repeat_A": {"[001]": 2.98, "[1-30]": 0.0}, "highest_hop": 1, "migration_barrier_eV": {"r²SCAN": 1.99, "PBEsol": 1.96, "RPBE": 1.82}}, "lowest_route_along_[1-30]": {"hops_in_a_repeat": 2, "repeat_A": {"[001]": 0.0, "[1-30]": 9.42}, "highest_hop": 3, "migration_barrier_eV": {"r²SCAN": 4.18, "PBEsol": 4.08, "RPBE": 3.78}}}], "result": {"along [001]": {"migration_barrier_eV": {"r²SCAN": 1.99, "PBEsol": 1.96, "RPBE": 1.82}}, "along [1-30]": {"migration_barrier_eV": {"r²SCAN": 4.18, "PBEsol": 4.08, "RPBE": 3.78}}, "segregation_energy_eV_negative_if_bound": {"r²SCAN": -6.36, "PBEsol": -6.19, "RPBE": -5.69}, "easiest_top_over_the_lowest_state_in_the_perfect_crystal_eV": {"r²SCAN": -4.37, "PBEsol": -4.23, "RPBE": -3.87}, "easiest_direction_less_the_perfect_crystal_eV": {"r²SCAN": 1.45, "PBEsol": 1.42, "RPBE": 1.34}, "with_the_segregation_energy_counted": {"about": "That difference plus the segregation energy is the change in the activation energy of the flux that this defect carries, while it's dilute and in equilibrium with the perfect crystal. A strongly bound one soon fills its sites, and then gains less. Another defect may carry more.", "easiest_direction_less_the_perfect_crystal_eV": {"r²SCAN": -4.92, "PBEsol": -4.77, "RPBE": -4.35}, "agreement": "The methods agree on the sign. In r²SCAN, PBEsol and RPBE that flux has a lower activation energy along the boundary. They span 0.57 eV, or 12% of the largest."}, "log10_rates": {"about": "The common logarithm of (kT/h) exp(−E/kT), per second, with that migration barrier as E. The prefactor is assumed, and entropies and correlation are left out, so it may be off by a few powers of ten. It's for a defect that is already there.", "at_100_C": {"easiest direction": {"r²SCAN": -14.0, "PBEsol": -13.6, "RPBE": -11.7, "spread": 2.3}, "perfect crystal": {"r²SCAN": 5.5, "PBEsol": 5.6, "RPBE": 6.4, "spread": 0.9}}, "at_400_C": {"easiest direction": {"r²SCAN": -1.8, "PBEsol": -1.5, "RPBE": -0.5, "spread": 1.3}, "perfect crystal": {"r²SCAN": 9.0, "PBEsol": 9.1, "RPBE": 9.6, "spread": 0.6}}}}, "structures": {"of": "the Rh interstitial, at the boundary, relaxed in r²SCAN", "cell_A": [[8.9356, 0.0, 0.0], [0.0, 9.419, 0.0], [0.0, 0.0, 25.4271]], "boundary_at_z_A": 12.71, "symbols": "Al Al Al Al Al Al Al Al Al Al Al Al Al Al Al Rh Rh Rh Rh Rh Rh Rh Rh Rh Al Al Al Al Al Al Al Al Al Al Al Al Al Al Al Al Al Al Al Al Al Al Al Al Al Al Al Al Al Al Al Al Al Al Al Al Al Al Al Al Al Al Al Al Al Al Al Al Al Al Al Al Al Al Al Al Al Al Al Al Al Al Al Rh Rh Rh Rh Rh Rh Rh Rh Rh Rh Rh Rh Rh Rh Rh Rh Rh Rh Rh Rh Rh Rh Rh Rh Rh Rh Rh Rh Rh Rh Rh Rh Rh Rh Rh Rh Rh Rh Rh Rh Rh Rh Rh Rh Rh Rh Rh Rh Rh Rh Rh Rh Rh Rh Rh Rh Rh Rh Rh Rh Rh Rh Rh Rh Rh Rh Rh Rh Rh Rh", "lowest_form_A": [[1.49, 8.92, 0.0], [1.49, 6.07, 1.3], [1.49, 3.24, 1.94], [1.49, 3.24, 23.49], [1.49, 6.07, 24.12], [4.47, 8.92, 0.0], [4.47, 6.07, 1.3], [4.47, 3.24, 1.94], [4.47, 3.24, 23.49], [4.47, 6.07, 24.12], [7.45, 8.92, 0.0], [7.45, 6.07, 1.3], [7.45, 3.24, 1.94], [7.45, 3.24, 23.49], [7.45, 6.07, 24.12], [0.0, 4.36, 0.0], [0.0, 1.32, 1.29], [0.0, 1.32, 24.13], [2.98, 4.36, 0.0], [2.98, 1.32, 1.29], [2.98, 1.32, 24.13], [5.96, 4.36, 0.0], [5.96, 1.32, 1.29], [5.96, 1.32, 24.13], [1.49, 0.44, 3.04], [1.49, 7.06, 3.95], [1.49, 4.2, 4.93], [1.49, 1.41, 5.84], [1.49, 8.0, 6.81], [1.48, 5.21, 7.74], [1.5, 2.36, 8.69], [1.5, 8.96, 9.62], [1.48, 6.19, 10.74], [1.61, 3.44, 11.38], [1.56, 0.36, 12.72], [1.61, 3.44, 14.05], [1.48, 6.19, 14.69], [1.5, 8.96, 15.81], [1.5, 2.36, 16.74], [1.48, 5.21, 17.69], [1.49, 8.0, 18.62], [1.49, 1.41, 19.58], [1.49, 4.2, 20.5], [1.49, 7.06, 21.48], [1.49, 0.44, 22.38], [4.47, 0.44, 3.04], [4.47, 7.06, 3.95], [4.47, 4.2, 4.93], [4.47, 1.42, 5.85], [4.47, 8.0, 6.81], [4.47, 5.22, 7.72], [4.47, 2.35, 8.72], [4.47, 8.98, 9.63], [4.47, 6.17, 10.72], [4.47, 3.37, 11.4], [4.47, 0.51, 12.72], [4.47, 3.37, 14.03], [4.47, 6.17, 14.71], [4.47, 8.97, 15.8], [4.47, 2.35, 16.71], [4.47, 5.22, 17.71], [4.47, 8.0, 18.61], [4.47, 1.42, 19.58], [4.47, 4.2, 20.5], [4.47, 7.06, 21.47], [4.47, 0.44, 22.38], [7.44, 0.44, 3.04], [7.45, 7.06, 3.95], [7.45, 4.2, 4.93], [7.44, 1.41, 5.84], [7.45, 8.0, 6.81], [7.46, 5.21, 7.74], [7.43, 2.36, 8.69], [7.43, 8.96, 9.62], [7.45, 6.19, 10.74], [7.32, 3.44, 11.38], [7.38, 0.36, 12.71], [7.33, 3.44, 14.05], [7.45, 6.19, 14.69], [7.44, 8.96, 15.81], [7.44, 2.36, 16.74], [7.46, 5.21, 17.69], [7.45, 8.0, 18.62], [7.45, 1.41, 19.58], [7.45, 4.2, 20.5], [7.45, 7.06, 21.48], [7.45, 0.44, 22.38], [0.0, 7.96, 2.06], [-0.0, 5.1, 3.04], [-0.0, 2.35, 4.0], [-0.0, 8.93, 4.92], [-0.0, 6.11, 5.83], [-0.0, 3.3, 6.81], [-0.0, 0.46, 7.67], [-0.0, 7.07, 8.66], [-0.0, 4.31, 9.63], [-0.0, 1.39, 10.36], [0.0, 11.75, 12.71], [0.0, 5.22, 12.72], [0.0, 8.09, 14.02], [0.0, 1.39, 15.06], [0.0, 4.31, 15.8], [0.0, 7.07, 16.76], [0.0, 0.46, 17.76], [0.0, 3.3, 18.61], [0.0, 6.11, 19.6], [0.0, 8.93, 20.51], [0.0, 2.35, 21.43], [0.0, 5.1, 22.38], [-0.0, 7.96, 23.36], [2.98, 7.96, 2.06], [2.98, 5.1, 3.04], [2.98, 2.35, 4.0], [2.98, 8.93, 4.93], [2.98, 6.11, 5.83], [2.98, 3.3, 6.82], [2.98, 0.48, 7.72], [2.98, 7.06, 8.66], [2.99, 4.32, 9.59], [2.99, 1.46, 10.6], [2.99, 8.08, 11.4], [3.01, 5.18, 12.72], [2.99, 8.08, 14.02], [2.99, 1.46, 14.83], [3.0, 4.32, 15.83], [2.98, 7.06, 16.77], [2.98, 0.48, 17.7], [2.98, 3.3, 18.61], [2.98, 6.11, 19.59], [2.98, 8.93, 20.5], [2.98, 2.35, 21.42], [2.98, 5.1, 22.38], [2.98, 7.96, 23.36], [5.96, 7.96, 2.07], [5.96, 5.1, 3.05], [5.96, 2.35, 4.0], [5.96, 8.93, 4.93], [5.96, 6.11, 5.83], [5.95, 3.3, 6.82], [5.95, 0.48, 7.72], [5.96, 7.06, 8.66], [5.94, 4.32, 9.6], [5.94, 1.46, 10.6], [5.94, 8.08, 11.4], [5.93, 5.18, 12.72], [5.95, 8.08, 14.02], [5.95, 1.46, 14.83], [5.94, 4.32, 15.83], [5.96, 7.07, 16.77], [5.96, 0.48, 17.7], [5.96, 3.3, 18.61], [5.96, 6.11, 19.59], [5.96, 8.93, 20.5], [5.96, 2.35, 21.42], [5.96, 5.1, 22.38], [5.96, 7.96, 23.36], [-0.0, 8.09, 11.4]], "top_of_the_easiest_route_A": [[1.49, 8.92, 0.0], [1.49, 6.07, 1.3], [1.49, 3.24, 1.94], [1.49, 3.24, 23.49], [1.49, 6.07, 24.12], [4.47, 8.92, 0.0], [4.47, 6.07, 1.3], [4.47, 3.24, 1.94], [4.47, 3.24, 23.49], [4.47, 6.07, 24.12], [7.45, 8.92, 0.0], [7.45, 6.07, 1.3], [7.45, 3.24, 1.94], [7.45, 3.24, 23.49], [7.45, 6.07, 24.12], [0.0, 4.36, 0.0], [0.0, 1.32, 1.29], [0.0, 1.32, 24.13], [2.98, 4.36, 0.0], [2.98, 1.32, 1.29], [2.98, 1.32, 24.13], [5.96, 4.36, 0.0], [5.96, 1.32, 1.29], [5.96, 1.32, 24.13], [1.49, 0.44, 3.04], [1.49, 7.06, 3.95], [1.49, 4.2, 4.92], [1.49, 1.42, 5.85], [1.49, 8.0, 6.81], [1.49, 5.22, 7.72], [1.49, 2.36, 8.69], [1.49, 8.94, 9.63], [1.49, 6.19, 10.7], [1.49, 3.57, 11.32], [1.49, -0.43, 12.72], [1.49, 3.57, 14.11], [1.49, 6.19, 14.73], [1.49, 8.93, 15.8], [1.49, 2.36, 16.74], [1.49, 5.21, 17.71], [1.49, 8.0, 18.62], [1.49, 1.41, 19.58], [1.49, 4.2, 20.5], [1.49, 7.06, 21.48], [1.49, 0.44, 22.38], [4.47, 0.44, 3.04], [4.47, 7.06, 3.95], [4.47, 4.2, 4.93], [4.46, 1.42, 5.85], [4.47, 7.99, 6.81], [4.48, 5.21, 7.72], [4.48, 2.35, 8.71], [4.5, 8.99, 9.61], [4.53, 6.11, 10.74], [4.41, 3.31, 11.4], [4.31, 0.5, 12.71], [4.41, 3.31, 14.03], [4.54, 6.11, 14.69], [4.5, 8.98, 15.82], [4.48, 2.35, 16.71], [4.48, 5.21, 17.7], [4.47, 7.99, 18.62], [4.46, 1.41, 19.58], [4.47, 4.2, 20.5], [4.47, 7.06, 21.48], [4.47, 0.44, 22.38], [7.45, 0.44, 3.04], [7.45, 7.06, 3.95], [7.45, 4.2, 4.93], [7.45, 1.42, 5.85], [7.45, 7.99, 6.81], [7.43, 5.21, 7.72], [7.43, 2.35, 8.71], [7.42, 8.99, 9.61], [7.38, 6.11, 10.74], [7.5, 3.32, 11.4], [7.6, 0.5, 12.72], [7.51, 3.31, 14.03], [7.38, 6.11, 14.69], [7.42, 8.98, 15.82], [7.44, 2.35, 16.71], [7.43, 5.21, 17.7], [7.45, 7.99, 18.62], [7.45, 1.41, 19.58], [7.45, 4.2, 20.5], [7.45, 7.06, 21.48], [7.45, 0.44, 22.38], [0.0, 7.96, 2.07], [-0.0, 5.1, 3.04], [0.0, 2.35, 4.0], [-0.0, 8.93, 4.93], [-0.0, 6.11, 5.82], [-0.0, 3.3, 6.81], [-0.01, 0.48, 7.71], [-0.01, 7.06, 8.64], [-0.02, 4.32, 9.58], [-0.01, 1.43, 10.5], [1.49, 11.2, 12.71], [-0.03, 5.16, 12.72], [-0.11, 7.98, 14.1], [-0.0, 1.42, 14.93], [-0.01, 4.32, 15.85], [-0.01, 7.06, 16.79], [-0.0, 0.47, 17.72], [-0.0, 3.3, 18.61], [-0.0, 6.11, 19.6], [0.0, 8.93, 20.5], [0.0, 2.35, 21.43], [-0.0, 5.1, 22.39], [0.0, 7.96, 23.36], [2.98, 7.96, 2.07], [2.98, 5.1, 3.04], [2.98, 2.35, 4.0], [2.98, 8.93, 4.93], [2.98, 6.11, 5.82], [2.98, 3.3, 6.81], [2.98, 0.48, 7.71], [2.98, 7.06, 8.64], [2.99, 4.32, 9.58], [2.98, 1.43, 10.5], [3.09, 7.98, 11.32], [3.01, 5.16, 12.72], [3.09, 7.98, 14.1], [2.99, 1.42, 14.93], [3.0, 4.32, 15.85], [2.99, 7.06, 16.79], [2.98, 0.47, 17.71], [2.98, 3.3, 18.61], [2.98, 6.11, 19.6], [2.98, 8.93, 20.5], [2.98, 2.35, 21.43], [2.98, 5.1, 22.39], [2.98, 7.96, 23.36], [5.96, 7.96, 2.06], [5.96, 5.1, 3.04], [5.96, 2.35, 4.0], [5.96, 8.93, 4.93], [5.96, 6.11, 5.83], [5.96, 3.3, 6.83], [5.96, 0.48, 7.72], [5.96, 7.06, 8.67], [5.96, 4.27, 9.64], [5.96, 1.45, 10.66], [5.96, 8.1, 11.42], [5.96, 4.97, 12.72], [5.96, 8.09, 14.0], [5.96, 1.45, 14.77], [5.96, 4.27, 15.79], [5.96, 7.06, 16.76], [5.96, 0.48, 17.71], [5.96, 3.29, 18.6], [5.96, 6.11, 19.6], [5.96, 8.93, 20.5], [5.96, 2.35, 21.42], [5.96, 5.1, 22.38], [5.96, 7.96, 23.36], [-0.11, 7.99, 11.32]]}, "notes_on_the_results": {"doubts": ["For the Rh interstitial, at the boundary: its route along [1-30] passes a form with an atom on another element's site, and such routes weren't sought systematically.", "For the Rh interstitial, at the boundary: its highest hop along [1-30] moves 4 atoms at once, by 10.9 Å in all, in a cell only 8.9 Å wide, so its barrier may depend on that width."]}, "run_times": ["search for forms and paths on the learned potential PET-MAD (157 atoms): 1,917 s on 16 vCPUs (AMD EPYC).", "r²SCAN relaxations of forms, paths and saddles in the DFT code, 15 runs (129 to 157 atoms): 76 to 2,562 s each on 8 vCPUs (AMD EPYC, Intel Xeon).", "search for forms and paths on the learned potential PET-MAD, 9 runs (129 to 157 atoms): 2 to 3,483 s each on 8 vCPUs (AMD EPYC).", "r²SCAN single point, with a search for lower electronic states, in the DFT code, 12 runs (129 to 157 atoms): 33 to 58 s each on one H200.", "PBEsol stresses of the perfect crystal, for its lattice, in the DFT code (2 atoms): 10 s on 16 vCPUs (AMD EPYC).", "PBEsol single point, with a search for lower electronic states, in the DFT code, 6 runs (129 to 157 atoms): 18 to 24 s each on one H200.", "RPBE stresses of the perfect crystal, for its lattice, in the DFT code (2 atoms): 8 s on 16 vCPUs (AMD EPYC).", "RPBE single point, with a search for lower electronic states, in the DFT code, 6 runs (129 to 157 atoms): 18 to 23 s each on one H200.", "r²SCAN single point, with a search for lower electronic states, in the DFT code (128 atoms): 207 s on 16 vCPUs (AMD EPYC).", "PBEsol single point, with a search for lower electronic states, in the DFT code (128 atoms): 87 s on 16 vCPUs (AMD EPYC).", "RPBE single point, with a search for lower electronic states, in the DFT code (128 atoms): 80 s on 16 vCPUs (AMD EPYC).", "r²SCAN relaxation (129 atoms): 171 s on 8 vCPUs (Intel Xeon).", "r²SCAN single point, with a search for lower electronic states, in the DFT code, 3 runs (129 to 433 atoms): 29 to 135 s each on one H100.", "r²SCAN relaxation (433 atoms): 20 s on one H100."]}